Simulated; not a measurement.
{"material": "P2₁ AsS₂(100) on R-3c Al₂O₃(0001)", "family": "junctions of semiconductors and insulators", "design": {"substrate": "Al2O3", "film": "AsS2", "fit": 1}, "method": "One abrupt interface between two stoichiometric slabs in vacuum, at 0 K, with the film strained to the substrate. Indices are on the axes of each space group's standard setting. Each crystal was relaxed beforehand in r²SCAN+rVV10 in VASP. The learned potential PET-MAD ranked its faces and endings, and with D3 chose the arrangement, and but for magnetic metals and some other magnets set the film's thinning and inner displacements and each slab's far face, which DFT holds as they are. r²SCAN+rVV10 in our DFT code (PAW, 480 eV, dipole correction) relaxed up to 6 Å on each side of the interface, and the same atoms of each slab alone, for up to three pairs of endings. The values are those of the pair with the highest work of separation less the cost of its two cuts, which is the potential's less what the bare slabs gain in DFT. Band edges are those of the unstrained bulk crystals in HSE06, plus any spin–orbit shift from r²SCAN in VASP, lined up by the atoms' potentials in each slab's middle, and followed to the interface along any field there.", "check_against_measurements": {"summary": "The valence offsets were compared with published measurements on 103 pairs, whatever face was measured, and the conduction offsets on 40, many of them derived from measured gaps. They were 0.91 and 0.93 eV off (root mean square). Half of the valence offsets were within 0.38 eV, but 19 missed by over 1 eV, and the worst by 3.9 eV. Sorted afterwards, those with a face that is said to be made neutral by a partly filled plane, or with a warning of a field, did no better than predicting no change, and those with a gap of over 6 eV were about 1.2 eV off. The work and the dipole are unchecked. About a fifth of the library was added after this comparison: most of its magnets, ordered alloys and semimetals, every crystal of over 24 atoms, and those with Pr, Nd or a noble gas.", "properties": {"valence offset": {"bar": "missed, with a mean error in a change of 0.92 eV, against a bar of 0.35 and 1.76 for predicting no change", "least_change_taken_as_resolved": "0.95 eV"}, "conduction offset": {"bar": "missed, with a mean error in a change of 0.70 eV, against a bar of 0.35 and 1.42 for predicting no change", "least_change_taken_as_resolved": "0.95 eV"}}}, "known_limit": "Our DFT code often warns that a k-mesh, which is shifted off Γ, lacks the crystal's symmetry. For 107 bulk crystals with that warning, the HSE06 gaps were within 0.1 eV of VASP's. Its effect on the slabs is untested.", "warnings": ["Nothing tests how far the two crystals would react in time, or whether this interface could be grown. Other faces, endings or oxygen contents can give very different values."], "caution": "Some of these results are doubtful; see the notes after them.", "substrate": {"formula": "Al2O3", "space_group": "R-3c", "lattice_lengths_A": [4.749, 4.749, 12.952], "face": "(0001)", "cells_in_the_ending": 1, "outer_planes_before_relaxing": "Al, O₃ at 0.8 Å, Al at 1.7 Å, Al at 2.2 Å", "on_the_relaxed_bare_face": "each element's outermost atom lies at a depth of 0.0 Å for Al and 0.2 Å for O", "hse06_gap_eV": 8.2, "r2scan_rvv10_gap_without_spin_orbit_coupling_eV": 7.18, "spin_orbit_coupling_included": false, "bare_ionisation_energy_eV": 7.6, "bare_electron_affinity_eV": -0.6}, "film": {"formula": "AsS2", "space_group": "P2_1", "lattice_lengths_A": [7.142, 9.996, 7.942], "face": "(100)", "cells_in_the_ending": 1, "outer_planes_before_relaxing": "As, S₂ at 1.5 Å, S₂ at 1.9 Å, AsS₂ at 2.3 Å", "on_the_relaxed_bare_face": "each element's outermost atom lies at a depth of 0.0 Å for As and 0.8 Å for S", "note": "The lattice lengths are the unstrained crystal's, and the bare levels the strained film's.", "hse06_gap_eV": 2.05, "r2scan_rvv10_gap_without_spin_orbit_coupling_eV": 1.44, "spin_orbit_coupling_included": true, "bare_ionisation_energy_eV": 5.87, "bare_electron_affinity_eV": 3.81}, "fit": "1 cell of AsS₂(100) on 4 of Al₂O₃(0001), with [001] along [10-10], in 78.1 Å² and 256 atoms; the film is strained by +3.6% and −5.0% in the plane and +0.2% along its normal", "values": {"valence_offset_eV": 1.7, "conduction_offset_eV": -4.45, "work_of_separation_J_per_m2": 0.67, "shortest_distance_across_A": 1.93, "interface_dipole_eV": -0.04, "alignment": "straddling (type I), with the lower conduction edge in AsS₂ and the higher valence edge in AsS₂"}, "standard_errors": {}, "definitions": {"valence_offset_eV": "The film's valence edge less the substrate's.", "conduction_offset_eV": "The film's conduction edge less the substrate's.", "work_of_separation_J_per_m2": "The energy to part the interface into two relaxed slabs, with the film still strained.", "shortest_distance_across_A": "The shortest distance between an atom of the substrate and one of the film.", "interface_dipole_eV": "How far joining raises the film's levels against the substrate's, from where a common vacuum level puts them."}, "search": ["the learned potential PET-MAD, with D3's dispersion, relaxed 32 placings, and has a work of separation of 0.71 J/m² for this one", "Al₂O₃ ends, before relaxing and in one cell of its face, in Al, O₃ at 0.8 Å, Al at 1.7 Å, Al at 2.2 Å", "AsS₂ ends, before relaxing and in one cell of its face, in As, S₂ at 1.5 Å, S₂ at 1.9 Å, AsS₂ at 2.3 Å", "AsS₂ is chiral, and the search may have laid it in either hand"], "other_endings": [], "bonding": "shortest distance across 1.93 Å (As–O, the film's atom first); contacts within 1.17 times their covalent radii and 0.7 Å of both atoms' shortest: As–O 1.3 per nm² at 1.93 Å, S–Al 3.8 per nm² at 2.32–2.43 Å", "structure": {"cell_A": [[0.0, 8.226, 0.0], [-9.498, 0.0, 0.0], [0.0, 0.0, 57.6]], "symbols": "Al O O O Al Al O O O Al Al O O O Al Al O O O Al Al O O O Al Al O O O Al Al O O O Al Al O O O Al Al O O O Al Al O O O Al Al O O O Al Al O O O Al Al O O O Al Al O O O Al Al O O O Al Al O O O Al Al O O O Al Al O O O Al Al O O O Al Al O O O Al Al O O O Al Al O O O Al Al O O O Al Al O O O Al Al O O O Al Al O O O Al Al O O O Al Al O O O Al Al O O O Al Al O O O Al Al O O O Al Al O O O Al As S S S S S As S As S S As As S S As S As S S S S S As As S S S S S As S As S S As As S S As S As S S S S S As As S S S S S As S As S S As As S S As S As S S S S S As As S S S S S As S As S S As As S S As S As S S S S S As", "substrate_atoms": 160, "positions_from_the_learned_potential_A": [[-4.75, 2.74, 6.51], [-3.95, 1.27, 6.7], [-3.87, 4.17, 6.7], [-1.68, 2.78, 6.7], [-2.37, 1.37, 7.58], [-7.12, 4.11, 7.85], [-3.11, 0.09, 8.85], [-0.9, 1.37, 8.85], [-3.11, 2.65, 8.85], [-4.75, 2.74, 9.72], [-2.37, 1.37, 10.18], [-4.02, 4.0, 11.02], [-6.2, 2.74, 11.02], [-4.02, 1.48, 11.02], [-2.37, 4.11, 11.86], [-4.75, 2.74, 12.35], [-3.1, 2.85, 13.18], [-5.67, 4.11, 13.18], [-0.73, 1.26, 13.18], [-2.37, 1.37, 14.02], [-4.75, 0.0, 14.5], [-1.65, 2.63, 15.34], [-3.83, 1.37, 15.34], [-1.65, 0.11, 15.34], [-4.75, 2.74, 16.18], [-2.37, 1.37, 16.66], [-5.48, 1.48, 17.5], [-3.29, 2.74, 17.5], [-5.48, 4.0, 17.5], [-2.38, 4.11, 18.35], [-4.75, 2.74, 18.83], [-3.99, 1.28, 19.67], [-3.84, 4.12, 19.65], [-1.64, 2.85, 19.69], [-2.36, 1.39, 20.72], [-4.76, 0.02, 20.92], [-3.2, 0.14, 21.83], [-0.84, 1.36, 21.83], [-3.08, 2.73, 21.85], [-4.77, 2.74, 22.17], [-7.12, 6.86, 6.51], [-6.32, 5.38, 6.7], [-6.25, 0.06, 6.7], [-4.05, 6.89, 6.7], [-4.75, 5.48, 7.58], [-9.5, 8.23, 7.85], [-5.49, 4.2, 8.85], [-3.27, 5.48, 8.85], [-5.49, 6.76, 8.85], [-7.12, 6.85, 9.72], [-4.75, 5.48, 10.18], [-6.4, 8.11, 11.02], [-8.58, 6.85, 11.02], [-6.4, 5.6, 11.02], [-4.75, 8.23, 11.86], [-7.12, 6.85, 12.35], [-5.48, 6.97, 13.18], [-8.04, 8.23, 13.18], [-3.1, 5.37, 13.18], [-4.75, 5.48, 14.02], [-7.12, 4.11, 14.5], [-4.02, 6.74, 15.34], [-6.2, 5.48, 15.34], [-4.02, 4.22, 15.34], [-7.12, 6.85, 16.18], [-4.75, 5.48, 16.66], [-7.85, 5.6, 17.5], [-5.67, 6.85, 17.5], [-7.85, 8.11, 17.5], [-4.75, 0.0, 18.35], [-7.12, 6.86, 18.83], [-6.39, 5.39, 19.68], [-6.22, 0.02, 19.65], [-4.03, 6.96, 19.65], [-4.75, 5.49, 20.66], [-7.12, 4.13, 20.96], [-5.55, 4.21, 21.84], [-3.25, 5.43, 21.73], [-5.41, 6.82, 21.81], [-7.04, 6.92, 22.29], [-9.5, 2.74, 6.51], [-8.69, 1.27, 6.7], [-8.62, 4.17, 6.7], [-6.43, 2.78, 6.7], [-7.12, 1.37, 7.58], [-2.37, 4.11, 7.85], [-7.86, 0.09, 8.85], [-5.65, 1.37, 8.85], [-7.86, 2.65, 8.85], [-9.5, 2.74, 9.72], [-7.12, 1.37, 10.18], [-8.77, 4.0, 11.02], [-1.45, 2.74, 11.02], [-8.77, 1.48, 11.02], [-7.12, 4.11, 11.86], [-9.5, 2.74, 12.35], [-7.85, 2.85, 13.18], [-0.92, 4.11, 13.18], [-5.48, 1.26, 13.18], [-7.12, 1.37, 14.02], [-9.5, 0.0, 14.5], [-6.4, 2.63, 15.34], [-8.58, 1.37, 15.34], [-6.4, 0.11, 15.34], [-0.0, 2.74, 16.18], [-7.12, 1.37, 16.66], [-0.73, 1.48, 17.5], [-8.04, 2.74, 17.5], [-0.73, 4.0, 17.5], [-7.12, 4.11, 18.35], [-0.0, 2.73, 18.83], [-8.76, 1.26, 19.64], [-8.59, 4.13, 19.65], [-6.39, 2.85, 19.66], [-7.13, 1.39, 20.66], [-9.49, 0.05, 20.94], [-7.91, 0.07, 21.76], [-5.64, 1.32, 21.8], [-7.84, 2.72, 21.77], [-9.44, 2.75, 22.4], [-2.37, 6.86, 6.51], [-1.57, 5.38, 6.7], [-1.5, 0.06, 6.7], [-8.8, 6.89, 6.7], [-9.5, 5.48, 7.58], [-4.75, 8.23, 7.85], [-0.74, 4.2, 8.85], [-8.02, 5.48, 8.85], [-0.74, 6.76, 8.85], [-2.37, 6.85, 9.72], [-0.0, 5.48, 10.18], [-1.65, 8.11, 11.02], [-3.83, 6.85, 11.02], [-1.65, 5.6, 11.02], [-0.0, 8.23, 11.86], [-2.37, 6.85, 12.35], [-0.73, 6.97, 13.18], [-3.29, 8.23, 13.18], [-7.85, 5.37, 13.18], [-0.0, 5.48, 14.02], [-2.37, 4.11, 14.5], [-8.77, 6.74, 15.34], [-1.45, 5.48, 15.34], [-8.77, 4.22, 15.34], [-2.37, 6.85, 16.18], [-9.5, 5.48, 16.66], [-3.1, 5.6, 17.5], [-0.92, 6.85, 17.5], [-3.1, 8.11, 17.5], [-9.5, 0.0, 18.35], [-2.38, 6.86, 18.83], [-1.62, 5.39, 19.66], [-1.47, 8.21, 19.73], [-8.8, 6.94, 19.67], [-9.48, 5.45, 20.54], [-2.37, 4.11, 20.94], [-0.76, 4.23, 21.84], [-8.01, 5.52, 21.82], [-0.8, 6.79, 21.95], [-2.59, 6.88, 22.34], [-5.14, 5.41, 51.09], [-4.28, 3.47, 50.14], [-4.64, 7.14, 49.65], [-7.19, 5.07, 50.25], [-6.98, 1.55, 49.81], [-2.35, 3.72, 49.55], [-9.19, 1.39, 49.31], [-2.64, 7.13, 49.27], [-6.83, 3.47, 48.59], [-9.05, 3.24, 48.0], [-9.14, 7.79, 47.92], [-2.23, 5.33, 47.86], [-7.03, 7.66, 47.23], [-4.33, 5.21, 47.11], [-4.37, 1.65, 47.14], [-2.16, 1.35, 46.72], [-7.29, 5.78, 45.91], [-4.37, 3.42, 45.66], [-7.03, 1.12, 45.61], [-2.17, 3.13, 45.28], [-2.24, 7.74, 45.36], [-9.11, 5.77, 44.99], [-8.85, 1.13, 44.72], [-4.37, 7.6, 44.74], [-9.11, 7.46, 43.39], [-4.12, 5.73, 43.38], [-4.35, 1.05, 43.13], [-6.97, 7.36, 42.77], [-6.99, 3.69, 42.86], [-2.28, 5.74, 42.51], [-9.18, 3.42, 42.42], [-2.52, 1.07, 42.26], [-6.89, 5.49, 41.43], [-9.09, 5.21, 40.95], [-9.13, 1.6, 40.97], [-2.23, 7.44, 40.89], [-7.0, 1.47, 40.36], [-4.35, 7.31, 40.25], [-4.38, 3.75, 40.29], [-2.18, 3.41, 39.88], [-7.29, 7.83, 39.02], [-4.37, 5.51, 38.78], [-7.02, 3.18, 38.74], [-2.17, 5.2, 38.42], [-2.24, 1.58, 38.5], [-9.11, 7.84, 38.12], [-8.85, 3.2, 37.85], [-4.37, 1.44, 37.87], [-9.11, 1.3, 36.52], [-4.12, 7.8, 36.51], [-4.35, 3.12, 36.26], [-6.97, 1.2, 35.91], [-6.99, 5.76, 35.99], [-2.28, 7.81, 35.64], [-9.18, 5.49, 35.56], [-2.52, 3.14, 35.39], [-6.89, 7.56, 34.56], [-9.09, 7.28, 34.08], [-9.13, 3.67, 34.1], [-2.23, 1.29, 34.03], [-7.0, 3.54, 33.49], [-4.35, 1.15, 33.38], [-4.38, 5.82, 33.43], [-2.18, 5.49, 33.01], [-7.29, 1.67, 32.15], [-4.37, 7.58, 31.92], [-7.02, 5.25, 31.87], [-2.17, 7.27, 31.55], [-2.24, 3.65, 31.63], [-9.11, 1.68, 31.26], [-8.85, 5.27, 30.99], [-4.37, 3.51, 31.01], [-9.11, 3.37, 29.66], [-4.12, 1.65, 29.64], [-4.35, 5.19, 29.39], [-6.97, 3.29, 29.05], [-6.8, 7.8, 29.06], [-2.29, 1.67, 28.75], [-8.99, 7.47, 28.72], [-2.5, 5.26, 28.55], [-6.83, 1.45, 27.72], [-9.07, 1.11, 27.39], [-9.03, 5.75, 27.08], [-2.18, 3.43, 27.21], [-6.98, 5.55, 26.28], [-4.31, 3.41, 26.47], [-4.45, 8.09, 26.08], [-2.17, 7.82, 26.07], [-7.24, 3.74, 24.91], [-4.27, 1.8, 24.9], [-7.16, 7.41, 24.65], [-2.08, 1.39, 24.68], [-2.39, 6.07, 24.5], [-9.18, 3.07, 24.72], [-9.14, 7.88, 24.5], [-0.24, 5.84, 23.52]], "relaxed_positions_A": [[-4.75, 2.74, 6.51], [-3.95, 1.27, 6.7], [-3.87, 4.17, 6.7], [-1.68, 2.78, 6.7], [-2.37, 1.37, 7.58], [-7.12, 4.11, 7.85], [-3.11, 0.09, 8.85], [-0.9, 1.37, 8.85], [-3.11, 2.65, 8.85], [-4.75, 2.74, 9.72], [-2.37, 1.37, 10.18], [-4.02, 4.0, 11.02], [-6.2, 2.74, 11.02], [-4.02, 1.48, 11.02], [-2.37, 4.11, 11.86], [-4.75, 2.74, 12.35], [-3.1, 2.85, 13.18], [-5.67, 4.11, 13.18], [-0.73, 1.26, 13.18], [-2.37, 1.37, 14.02], [-4.75, 0.0, 14.5], [-1.65, 2.63, 15.34], [-3.83, 1.37, 15.34], [-1.65, 0.11, 15.34], [-4.75, 2.74, 16.18], [-2.37, 1.37, 16.66], [-5.48, 1.48, 17.5], [-3.29, 2.74, 17.5], [-5.48, 4.0, 17.5], [-2.38, 4.11, 18.33], [-4.75, 2.74, 18.8], [-3.99, 1.3, 19.69], [-3.85, 4.11, 19.67], [-1.63, 2.85, 19.69], [-2.35, 1.38, 20.72], [-4.75, 0.02, 20.92], [-3.19, 0.13, 21.83], [-0.83, 1.34, 21.83], [-3.06, 2.73, 21.86], [-4.76, 2.77, 21.97], [-7.12, 6.86, 6.51], [-6.32, 5.38, 6.7], [-6.25, 0.06, 6.7], [-4.05, 6.89, 6.7], [-4.75, 5.48, 7.58], [-9.5, 8.23, 7.85], [-5.49, 4.2, 8.85], [-3.27, 5.48, 8.85], [-5.49, 6.76, 8.85], [-7.12, 6.85, 9.72], [-4.75, 5.48, 10.18], [-6.4, 8.11, 11.02], [-8.58, 6.85, 11.02], [-6.4, 5.6, 11.02], [-4.75, 8.23, 11.86], [-7.12, 6.85, 12.35], [-5.48, 6.97, 13.18], [-8.04, 8.23, 13.18], [-3.1, 5.37, 13.18], [-4.75, 5.48, 14.02], [-7.12, 4.11, 14.5], [-4.02, 6.74, 15.34], [-6.2, 5.48, 15.34], [-4.02, 4.22, 15.34], [-7.12, 6.85, 16.18], [-4.75, 5.48, 16.66], [-7.85, 5.6, 17.5], [-5.67, 6.85, 17.5], [-7.85, 8.11, 17.5], [-4.75, -0.0, 18.34], [-7.12, 6.87, 18.82], [-6.41, 5.4, 19.69], [-6.21, 0.02, 19.65], [-4.03, 6.96, 19.65], [-4.75, 5.5, 20.65], [-7.14, 4.14, 20.96], [-5.57, 4.25, 21.83], [-3.24, 5.43, 21.73], [-5.41, 6.83, 21.82], [-7.03, 6.94, 22.31], [-9.5, 2.74, 6.51], [-8.69, 1.27, 6.7], [-8.62, 4.17, 6.7], [-6.43, 2.78, 6.7], [-7.12, 1.37, 7.58], [-2.37, 4.11, 7.85], [-7.86, 0.09, 8.85], [-5.65, 1.37, 8.85], [-7.86, 2.65, 8.85], [-9.5, 2.74, 9.72], [-7.12, 1.37, 10.18], [-8.77, 4.0, 11.02], [-1.45, 2.74, 11.02], [-8.77, 1.48, 11.02], [-7.12, 4.11, 11.86], [-9.5, 2.74, 12.35], [-7.85, 2.85, 13.18], [-0.92, 4.11, 13.18], [-5.48, 1.26, 13.18], [-7.12, 1.37, 14.02], [-9.5, 0.0, 14.5], [-6.4, 2.63, 15.34], [-8.58, 1.37, 15.34], [-6.4, 0.11, 15.34], [0.0, 2.74, 16.18], [-7.12, 1.37, 16.66], [-0.73, 1.48, 17.5], [-8.04, 2.74, 17.5], [-0.73, 4.0, 17.5], [-7.12, 4.11, 18.34], [0.0, 2.73, 18.82], [-8.76, 1.26, 19.65], [-8.58, 4.13, 19.66], [-6.38, 2.85, 19.67], [-7.14, 1.39, 20.66], [-9.48, 0.04, 20.93], [-7.91, 0.08, 21.76], [-5.63, 1.32, 21.81], [-7.85, 2.72, 21.77], [-9.45, 2.71, 22.4], [-2.37, 6.86, 6.51], [-1.57, 5.38, 6.7], [-1.5, 0.06, 6.7], [-8.8, 6.89, 6.7], [-9.5, 5.48, 7.58], [-4.75, 8.23, 7.85], [-0.74, 4.2, 8.85], [-8.02, 5.48, 8.85], [-0.74, 6.76, 8.85], [-2.37, 6.85, 9.72], [-0.0, 5.48, 10.18], [-1.65, 8.11, 11.02], [-3.83, 6.85, 11.02], [-1.65, 5.6, 11.02], [0.0, 8.23, 11.86], [-2.37, 6.85, 12.35], [-0.73, 6.97, 13.18], [-3.29, 8.23, 13.18], [-7.85, 5.37, 13.18], [0.0, 5.48, 14.02], [-2.37, 4.11, 14.5], [-8.77, 6.74, 15.34], [-1.45, 5.48, 15.34], [-8.77, 4.22, 15.34], [-2.37, 6.85, 16.18], [-9.5, 5.48, 16.66], [-3.1, 5.6, 17.5], [-0.92, 6.85, 17.5], [-3.1, 8.11, 17.5], [-9.5, 0.0, 18.33], [-2.38, 6.86, 18.82], [-1.62, 5.38, 19.65], [-1.46, 8.21, 19.73], [-8.79, 6.95, 19.67], [-9.49, 5.46, 20.5], [-2.36, 4.11, 20.93], [-0.75, 4.23, 21.84], [-8.02, 5.54, 21.87], [-0.8, 6.75, 21.94], [-2.58, 6.87, 22.34], [-5.12, 5.34, 51.05], [-4.26, 3.41, 50.1], [-4.61, 7.07, 49.61], [-7.17, 5.01, 50.2], [-6.96, 1.49, 49.77], [-2.33, 3.66, 49.51], [-9.17, 1.33, 49.27], [-2.61, 7.06, 49.22], [-6.8, 3.41, 48.55], [-9.02, 3.18, 47.96], [-9.12, 7.73, 47.88], [-2.21, 5.26, 47.81], [-7.0, 7.6, 47.19], [-4.31, 5.15, 47.06], [-4.35, 1.58, 47.1], [-2.14, 1.28, 46.68], [-7.27, 5.72, 45.87], [-4.35, 3.36, 45.62], [-7.01, 1.06, 45.57], [-2.14, 3.07, 45.24], [-2.22, 7.67, 45.32], [-9.09, 5.7, 44.95], [-8.83, 1.07, 44.68], [-4.35, 7.54, 44.7], [-9.09, 7.39, 43.35], [-4.09, 5.67, 43.33], [-4.33, 0.98, 43.08], [-6.95, 7.29, 42.73], [-6.96, 3.62, 42.81], [-2.26, 5.68, 42.47], [-9.16, 3.36, 42.38], [-2.5, 1.01, 42.21], [-6.87, 5.43, 41.38], [-9.06, 5.15, 40.91], [-9.11, 1.54, 40.93], [-2.2, 7.38, 40.85], [-6.97, 1.41, 40.32], [-4.33, 7.25, 40.21], [-4.35, 3.68, 40.25], [-2.15, 3.35, 39.83], [-7.27, 7.76, 38.97], [-4.35, 5.44, 38.74], [-7.0, 3.11, 38.7], [-2.14, 5.14, 38.37], [-2.22, 1.52, 38.45], [-9.09, 7.77, 38.08], [-8.83, 3.14, 37.81], [-4.35, 1.38, 37.83], [-9.09, 1.24, 36.48], [-4.09, 7.74, 36.46], [-4.33, 3.05, 36.22], [-6.95, 1.14, 35.86], [-6.96, 5.69, 35.94], [-2.26, 7.75, 35.6], [-9.16, 5.43, 35.51], [-2.5, 3.08, 35.34], [-6.87, 7.5, 34.52], [-9.06, 7.22, 34.04], [-9.11, 3.61, 34.06], [-2.2, 1.23, 33.98], [-6.97, 3.48, 33.45], [-4.33, 1.09, 33.34], [-4.35, 5.75, 33.38], [-2.15, 5.42, 32.96], [-7.27, 1.61, 32.11], [-4.35, 7.52, 31.87], [-7.0, 5.18, 31.83], [-2.14, 7.21, 31.51], [-2.22, 3.59, 31.58], [-9.09, 1.62, 31.21], [-8.83, 5.21, 30.94], [-4.35, 3.45, 30.96], [-9.09, 3.31, 29.61], [-4.09, 1.58, 29.6], [-4.33, 5.12, 29.35], [-6.93, 3.21, 29.03], [-6.86, 7.68, 29.14], [-2.24, 1.59, 28.75], [-9.03, 7.37, 28.66], [-2.48, 5.17, 28.49], [-6.82, 1.32, 27.76], [-9.03, 1.04, 27.37], [-9.01, 5.61, 27.06], [-2.19, 3.3, 27.14], [-6.96, 5.42, 26.26], [-4.33, 3.25, 26.48], [-4.35, 7.83, 26.45], [-2.09, 7.6, 26.1], [-7.24, 3.58, 24.96], [-4.38, 1.43, 25.09], [-7.13, 7.35, 24.71], [-2.16, 1.23, 24.78], [-2.41, 5.98, 24.48], [-9.21, 3.04, 24.72], [-9.1, 7.81, 24.47], [-0.18, 5.72, 23.44]], "largest_force_eV_per_A": 0.054}, "notes_on_the_results": {"warnings": ["The crystals have begun to react or mix, and the values include that. These atoms have lost at least half of their shortest bonds to their own crystal, and are bonded to the other: 1 S of AsS₂ (from As to Al)."]}, "run_times": ["structure search with the learned potential PET-MAD and D3 (256 atoms): 1,061 s on 16 vCPUs (AMD EPYC).", "r²SCAN+rVV10 potentials and edges of a bulk crystal in our DFT code, 2 runs (10 to 24 atoms): 8 to 21 s each on 16 vCPUs (AMD EPYC, Intel Xeon).", "HSE06 band edges of a bulk crystal in our DFT code, 2 runs (10 to 24 atoms): 20 s each on 16 vCPUs (AMD EPYC, Intel Xeon).", "r²SCAN+rVV10 relaxation of a slab in our DFT code, 3 runs (96 to 256 atoms): 85 to 1,250 s each on 16 vCPUs (AMD EPYC).", "r²SCAN+rVV10 single point of a slab in our DFT code, 3 runs (96 to 256 atoms): 74 to 429 s each on 16 vCPUs (AMD EPYC, Intel Xeon)."]}